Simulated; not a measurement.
{"formula": "MgTaNi2", "space_group": "P4/mmm", "property": "plasma frequency and Fermi velocity", "method": {"name": "r²SCAN", "program": "The DFT code and BoltzTraP2 26.3.1", "known_error": "In our tests on 28 metals, its plasma frequencies missed the measured ones by 13% in the median and were mostly too high, most of all in the magnets Fe and FeSn, at 1.7 and 2.6 times the measured."}, "notes": ["BoltzTraP2 interpolated the bands from 5700 irreducible k-points. The sums over the Fermi surface are at 300 K, without spin–orbit coupling. The plasma frequency is Drude's, unscreened. All electrons are taken to have one mean free path λ, which isn't calculated. Correlations that make electrons heavier are left out."], "structure": {"cell": {"a": 2.828, "c": 6.95}, "sites": [["Ta", "1a", 0, 0, 0], ["Ni", "2h", 0.5, 0.5, 0.2491], ["Mg", "1b", 0, 0, 0.5]], "relaxed_in": "r²SCAN", "starting_structure": "a guess, made by putting other elements into a known structure and scaling its cell"}, "values": {"plasma_frequency_eV": 5.28, "rms_fermi_velocity_1e5_m_per_s": 4.79, "resistivity_times_mean_free_path_1e-16_ohm_m2": 8.88, "lowest_plasma_frequency_eV": 4.42, "highest_plasma_frequency_eV": 5.66, "resistivity_times_mean_free_path_along_best_axis_1e-16_ohm_m2": 7.36, "resistivity_times_mean_free_path_along_worst_axis_1e-16_ohm_m2": 15.1}, "ground_state": {"method": "r²SCAN", "program": "dft", "energy_above_hull_meV_per_atom": 105, "magnetic_order": "none"}, "notes_on_the_results": {"notes": ["The plasma frequency is 5.66 eV in the ab plane and 4.42 along c, with a root mean square of 5.28. On their own k-mesh, these sums have 0.65 states per eV and atom at the Fermi level.", "The resistivity times λ is 7.36 × 10⁻¹⁶ Ω m² in the ab plane and 15.1 along c, with a harmonic mean of 8.88."]}, "run_times": {"this_property": ["r²SCAN single point with band energies, 7 runs (4 atoms, 768 k-points): from 8 s (bands at 135 k-points) to 16 s (bands at 780 k-points) on 4 vCPUs (AMD EPYC), summing to 85 s.", "r²SCAN single point with band energies, 4 runs (4 atoms, 768 k-points): from 8 s (bands at 2,100 k-points) to 9 s (bands at 1,900 k-points) on 16 vCPUs (AMD EPYC), summing to 35 s.", "BoltzTraP2, band interpolation and Boltzmann transport, 4 runs (4 atoms, 5 bands): from 9 s (135 irreducible k-points) to 45 s (2,100 irreducible k-points) on 4 vCPUs (AMD EPYC), summing to 75 s.", "BoltzTraP2, band interpolation and Boltzmann transport (4 atoms, 5 bands, 5,700 irreducible k-points): 3.6 min on 32 vCPUs (AMD EPYC).", "Together these used 2.2 vCPU-hours."]}}